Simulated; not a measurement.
{"series": "Interstitials diffusing along the (101)[010] symmetric tilt boundary of CuAl2 (θ phase)", "what_changes": "the moving element", "about": "These values are gathered from the members' own records, and the series may have further members that aren't given here. A pair of members is compared in the methods that have both. The methods disagree on it if two put it in opposite orders, each by more than any stated margin, and it's otherwise too close to tell if one is within that margin. Signs are counted likewise. A percentage is null where the mean size is within the margin. Agreement between methods doesn't show that they're right.", "quantities": [{"quantity": "migration barrier in the easiest direction, in eV", "methods_and_checks": ["r²SCAN forms and saddles in the DFT code, from a learned potential's search, with the other methods as single points on those structures, scaled to their own lattices. They're at 0 K, with one defect in a small periodic cell. Each migration barrier counts from the lowest state in its own cell, so a boundary that binds the mover can have a higher one than the crystal and still carry more. A migration barrier leaves out the cost of forming the defect. Antisites weren't sought beside a guest, while one of the host's own defects stands for any small group that was found with that atom less or more. Too few measurements could be compared to pass or fail our migration barriers in conducting compounds. The mean error of r²SCAN was 1.56 eV for 3 loosely measured activation energies of guests in films of TiN (205% of their size, with all of ours too high). Such measurements disagree widely, and a film may have open gaps between its grains."], "members": [{"member": "H as an interstitial", "r²SCAN": 0.71, "PBEsol": 0.56, "RPBE": 0.6}, {"member": "B as an interstitial", "r²SCAN": 1.2, "PBEsol": 1.15, "RPBE": 1.05}, {"member": "C as an interstitial", "r²SCAN": 2.01, "PBEsol": 1.84, "RPBE": 1.85}, {"member": "N as an interstitial", "r²SCAN": 2.65, "PBEsol": 2.44, "RPBE": 2.34}, {"member": "O as an interstitial", "r²SCAN": 2.22, "PBEsol": 2.03, "RPBE": 1.91}, {"member": "F as an interstitial", "r²SCAN": 1.68, "PBEsol": 1.46, "RPBE": 1.39}, {"member": "the Al interstitial", "note": "At the boundary its lowest form is Al on Cu and what that has displaced, which in r²SCAN is 0.04 eV under the lowest listed one with no antisite. In the perfect crystal its lowest form is Al on Cu and what that has displaced, which in r²SCAN is 0.69 eV under the lowest listed one with no antisite. For the Al interstitial, at the boundary: its lowest form has an atom on another element's site, and might come apart. ", "r²SCAN": 0.56, "PBEsol": 0.54, "RPBE": 0.47}, {"member": "the Cu interstitial", "r²SCAN": 0.97, "PBEsol": 0.92, "RPBE": 0.82}], "agreement": {"margin": 0.05, "all methods": {"on_each_member's_sign": {"agree": 8, "disagree": 0}, "on_each_pair's_order": {"agree": 27, "disagree": 0, "too_close_to_tell": 1}}, "PBEsol against r²SCAN": {"on_each_member's_sign": {"agree": 8, "disagree": 0}, "on_each_pair's_order": {"agree": 27, "disagree": 0, "too_close_to_tell": 1}, "mean_difference": -0.133, "mean_absolute_difference_as_percent_of_the_mean_size": 8.8, "mean_absolute_difference_in_changes_between_members_as_percent_of_their_mean_size": 10.2}, "RPBE against r²SCAN": {"on_each_member's_sign": {"agree": 8, "disagree": 0}, "on_each_pair's_order": {"agree": 28, "disagree": 0}, "mean_difference": -0.196, "mean_absolute_difference_as_percent_of_the_mean_size": 13.1, "mean_absolute_difference_in_changes_between_members_as_percent_of_their_mean_size": 11.5}}}, {"quantity": "segregation energy of the lowest state, in eV (negative where it's bound)", "methods_and_checks": ["r²SCAN forms and saddles in the DFT code, from a learned potential's search, with the other methods as single points on those structures, scaled to their own lattices. They're at 0 K, with one defect in a small periodic cell. Each migration barrier counts from the lowest state in its own cell, so a boundary that binds the mover can have a higher one than the crystal and still carry more. A migration barrier leaves out the cost of forming the defect. Antisites weren't sought beside a guest, while one of the host's own defects stands for any small group that was found with that atom less or more. Too few measurements could be compared to pass or fail our migration barriers in conducting compounds. The mean error of r²SCAN was 1.56 eV for 3 loosely measured activation energies of guests in films of TiN (205% of their size, with all of ours too high). Such measurements disagree widely, and a film may have open gaps between its grains."], "members": [{"member": "H as an interstitial", "r²SCAN": -0.13, "PBEsol": -0.08, "RPBE": -0.06}, {"member": "B as an interstitial", "r²SCAN": -0.39, "PBEsol": -0.38, "RPBE": -0.29}, {"member": "C as an interstitial"}, {"member": "N as an interstitial", "r²SCAN": -0.51, "PBEsol": -0.52, "RPBE": -0.46}, {"member": "O as an interstitial", "r²SCAN": -0.54, "PBEsol": -0.51, "RPBE": -0.5}, {"member": "F as an interstitial", "r²SCAN": -0.65, "PBEsol": -0.47, "RPBE": -0.51}, {"member": "the Al interstitial", "note": "At the boundary its lowest form is Al on Cu and what that has displaced, which in r²SCAN is 0.04 eV under the lowest listed one with no antisite. In the perfect crystal its lowest form is Al on Cu and what that has displaced, which in r²SCAN is 0.69 eV under the lowest listed one with no antisite. For the Al interstitial, at the boundary: its lowest form has an atom on another element's site, and might come apart. For the Al interstitial, in the perfect crystal: its lowest form has an atom on another element's site, and might come apart. ", "r²SCAN": -0.77, "PBEsol": -0.71, "RPBE": -0.65}, {"member": "the Cu interstitial", "r²SCAN": -0.85, "PBEsol": -0.79, "RPBE": -0.74}]}, {"quantity": "migration barrier in the easiest direction less the perfect crystal's, in eV", "methods_and_checks": ["r²SCAN forms and saddles in the DFT code, from a learned potential's search, with the other methods as single points on those structures, scaled to their own lattices. They're at 0 K, with one defect in a small periodic cell. Each migration barrier counts from the lowest state in its own cell, so a boundary that binds the mover can have a higher one than the crystal and still carry more. A migration barrier leaves out the cost of forming the defect. Antisites weren't sought beside a guest, while one of the host's own defects stands for any small group that was found with that atom less or more. Too few measurements could be compared to pass or fail our migration barriers in conducting compounds. The mean error of r²SCAN was 1.56 eV for 3 loosely measured activation energies of guests in films of TiN (205% of their size, with all of ours too high). Such measurements disagree widely, and a film may have open gaps between its grains."], "members": [{"member": "H as an interstitial", "PBEsol": 0.56, "RPBE": 0.48}, {"member": "B as an interstitial", "r²SCAN": 0.92, "PBEsol": 0.88, "RPBE": 0.79}, {"member": "C as an interstitial", "r²SCAN": 1.16, "PBEsol": 1.12, "RPBE": 1.08}, {"member": "N as an interstitial", "r²SCAN": 0.87, "PBEsol": 0.88, "RPBE": 0.84}, {"member": "O as an interstitial", "r²SCAN": 0.86, "PBEsol": 0.85, "RPBE": 0.84}, {"member": "F as an interstitial", "r²SCAN": 1.43, "PBEsol": 1.22, "RPBE": 1.12}, {"member": "the Al interstitial", "note": "At the boundary its lowest form is Al on Cu and what that has displaced, which in r²SCAN is 0.04 eV under the lowest listed one with no antisite. In the perfect crystal its lowest form is Al on Cu and what that has displaced, which in r²SCAN is 0.69 eV under the lowest listed one with no antisite. For the Al interstitial, at the boundary: its lowest form has an atom on another element's site, and might come apart. For the Al interstitial, in the perfect crystal: its lowest form has an atom on another element's site, and might come apart. ", "r²SCAN": -0.33, "PBEsol": -0.33, "RPBE": -0.25}, {"member": "the Cu interstitial", "r²SCAN": 0.23, "PBEsol": 0.24, "RPBE": 0.22}]}, {"quantity": "activation energy of that mover's dilute flux in the easiest direction less the perfect crystal's, in eV (with the segregation energy counted)", "methods_and_checks": ["r²SCAN forms and saddles in the DFT code, from a learned potential's search, with the other methods as single points on those structures, scaled to their own lattices. They're at 0 K, with one defect in a small periodic cell. Each migration barrier counts from the lowest state in its own cell, so a boundary that binds the mover can have a higher one than the crystal and still carry more. A migration barrier leaves out the cost of forming the defect. Antisites weren't sought beside a guest, while one of the host's own defects stands for any small group that was found with that atom less or more. Too few measurements could be compared to pass or fail our migration barriers in conducting compounds. The mean error of r²SCAN was 1.56 eV for 3 loosely measured activation energies of guests in films of TiN (205% of their size, with all of ours too high). Such measurements disagree widely, and a film may have open gaps between its grains."], "members": [{"member": "H as an interstitial", "r²SCAN": 0.48, "PBEsol": 0.48, "RPBE": 0.42}, {"member": "B as an interstitial", "r²SCAN": 0.53, "PBEsol": 0.5, "RPBE": 0.5}, {"member": "C as an interstitial", "r²SCAN": 0.52, "PBEsol": 0.5, "RPBE": 0.46}, {"member": "N as an interstitial", "r²SCAN": 0.36, "PBEsol": 0.36, "RPBE": 0.39}, {"member": "O as an interstitial", "r²SCAN": 0.32, "PBEsol": 0.34, "RPBE": 0.34}, {"member": "F as an interstitial", "r²SCAN": 0.78, "PBEsol": 0.75}, {"member": "the Al interstitial", "note": "At the boundary its lowest form is Al on Cu and what that has displaced, which in r²SCAN is 0.04 eV under the lowest listed one with no antisite. In the perfect crystal its lowest form is Al on Cu and what that has displaced, which in r²SCAN is 0.69 eV under the lowest listed one with no antisite. For the Al interstitial, at the boundary: its lowest form has an atom on another element's site, and might come apart. For the Al interstitial, in the perfect crystal: its lowest form has an atom on another element's site, and might come apart. ", "r²SCAN": -1.1, "PBEsol": -1.04, "RPBE": -0.9}, {"member": "the Cu interstitial", "PBEsol": -0.55, "RPBE": -0.52}]}]}